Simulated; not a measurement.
{"formula": "Cs3TcN3", "space_group": "C2/m", "property": "effective masses", "method": {"name": "r²SCAN+rVV10 without spin–orbit coupling or phonons, as the bare bands' conductivity masses, averaged over each edge's carriers at 300 K", "program": "The DFT code and BoltzTraP2 26.3.1"}, "notes": ["A carrier's mass is the harmonic mean over directions.", "The distance to the next band is the least at one k-point, among the states within 0.1 eV of the edge.", "Coordinates of k are in the reciprocal axes of the conventional cell."], "caution": "Some of these results are doubtful; see the notes after them.", "structure": {"cell": {"a": 8.061, "b": 12.438, "c": 7.009, "beta": 104.36}, "sites": [["Cs", "4g", 0, 0.1764, 0], ["Cs", "4h", 0, 0.2701, 0.5], ["Cs", "4i", 0.3761, 0, 0.1673], ["Tc", "4i", 0.1551, 0, 0.6321], ["N", "4i", 0.0798, 0, 0.3383], ["N", "8j", 0.2348, 0.3829, 0.2612]], "relaxed_in": "r²SCAN+rVV10", "starting_structure": "a guess, made by putting other elements into another crystal's structure, and relaxing or resizing it with learned potentials"}, "values": {"electron_mass_mₑ": 0.84, "electron_masses_by_direction_mₑ": {"at 11° from [101]": 0.59, "along b": 0.92, "at 3° from [10−1]": 1.3}, "electron_density_of_states_mass_mₑ": 0.83, "effective_density_of_conduction_states_at_300_K_per_cm3": 1.9e+19, "conduction_bottom_at": "zone-boundary point k = (0, 1, 0)", "distance_to_the_next_conduction_band_eV": 0.04, "hole_mass_mₑ": 1.7, "hole_masses_by_direction_mₑ": {"at 4° from [101]": 0.83, "along b": 3.4, "at 4° from [10−1]": 4.4}, "hole_density_of_states_mass_mₑ": 2.1, "effective_density_of_valence_states_at_300_K_per_cm3": 7.5e+19, "valence_top_at": "zone-boundary point k = (0, 0, 0.5)", "distance_to_the_next_valence_band_eV": 1.24}, "ground_state": {"method": "r²SCAN+rVV10", "program": "dft", "energy_above_hull_meV_per_atom": 0, "magnetic_order": "none"}, "notes_on_the_results": {"notes": ["The gap of these bands, 1.04 eV, is well under HSE06's with spin–orbit coupling, 1.76, so their edges may be other states than the real ones, or have other shapes.", "The remaining notes are on the crystal's structure and ground state.", "At its size, the gap in r²SCAN+rVV10 is typically 20 to 40% too narrow, by our tests, and can be under half the real one."], "on_the_method": {"known_error": "These bands' gap is far from HSE06's, which our tests don't cover, and a light band's mass can then be off by a factor of two or more."}}, "run_times": {"this_property": ["r²SCAN+rVV10 single point with band energies, 5 runs (14 atoms, 30 k-points): from 14 s (bands at 48 k-points) to 41 s (bands at 320 k-points) on 16 vCPUs (Intel Xeon), summing to 2.4 min.", "BoltzTraP2, band interpolation and Boltzmann transport (14 atoms, 3 bands, 549 irreducible k-points): 4 s on 4 vCPUs (AMD EPYC).", "Together these used 39 vCPU-minutes."]}}